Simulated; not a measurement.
{"series": "Ordered monolayers: O–H* + R–Si(OH)₃ → O–Si(OH)₂R* + H₂O; Si(111), with one OH on each top Si atom; 3.13 molecules per nm²", "what_changes": "the tail", "about": "These values are gathered from the members' own records, and the series may have further members that aren't given here. A pair of members is compared in the methods that have both. The methods disagree on it if two put it in opposite orders, each by more than any stated margin, and it's otherwise too close to tell if one is within that margin. Signs are counted likewise. A percentage is null where the mean size is within the margin. Agreement between methods doesn't show that they're right.", "quantities": [{"quantity": "the energy of the equation, per molecule, in eV", "methods_and_checks": ["Plane-wave PAW DFT in VASP 6.6.1, at 0 K with no vibrations. rev-vdW-DF2 relaxed the structures, and r²SCAN+rVV10, optB88-vdW and BEEF-vdW are single points on those. These calculations missed our marks against measured monolayers, as their changes of work function are off by 69 to 87%, mostly too negative, and their energies are unchecked. A second, harder search of 55 random layers found a packing over 0.1 eV lower for 3 of them, by up to 0.3 eV (16%). It moved their changes of work function, which depend strongly on the packing, by about 0.14 eV (12%) on average, and by up to 1.6 eV."], "members": [{"member": "R = butyl", "rev-vdW-DF2": -1.33, "r²SCAN+rVV10": -1.32, "optB88-vdW": -1.52, "BEEF-vdW": -0.94}, {"member": "R = octyl", "rev-vdW-DF2": -1.64, "r²SCAN+rVV10": -1.62, "optB88-vdW": -1.97, "BEEF-vdW": -1.2}, {"member": "R = 1H,1H,2H,2H-perfluorodecyl", "rev-vdW-DF2": -1.67, "r²SCAN+rVV10": -1.81, "optB88-vdW": -2.2, "BEEF-vdW": -1.49}, {"member": "R = dodecyl", "rev-vdW-DF2": -1.88, "r²SCAN+rVV10": -1.87, "optB88-vdW": -2.35, "BEEF-vdW": -1.27}, {"member": "R = octadecyl", "rev-vdW-DF2": -2.44, "r²SCAN+rVV10": -2.44, "optB88-vdW": -3.13, "BEEF-vdW": -1.8}], "agreement": {"margin": 0.1, "all methods": {"on_each_member's_sign": {"agree": 5, "disagree": 0}, "on_each_pair's_order": {"agree": 7, "disagree": 1, "too_close_to_tell": 2}}, "r²SCAN+rVV10 against rev-vdW-DF2": {"on_each_member's_sign": {"agree": 5, "disagree": 0}, "on_each_pair's_order": {"agree": 8, "disagree": 0, "too_close_to_tell": 2}, "mean_difference": -0.02, "mean_absolute_difference_as_percent_of_the_mean_size": 2.0, "mean_absolute_difference_in_changes_between_members_as_percent_of_their_mean_size": 13.4}, "optB88-vdW against rev-vdW-DF2": {"on_each_member's_sign": {"agree": 5, "disagree": 0}, "on_each_pair's_order": {"agree": 9, "disagree": 0, "too_close_to_tell": 1}, "mean_difference": -0.442, "mean_absolute_difference_as_percent_of_the_mean_size": 24.7, "mean_absolute_difference_in_changes_between_members_as_percent_of_their_mean_size": 48.8}, "BEEF-vdW against rev-vdW-DF2": {"on_each_member's_sign": {"agree": 5, "disagree": 0}, "on_each_pair's_order": {"agree": 7, "disagree": 1, "too_close_to_tell": 2}, "mean_difference": 0.452, "mean_absolute_difference_as_percent_of_the_mean_size": 25.2, "mean_absolute_difference_in_changes_between_members_as_percent_of_their_mean_size": 46.3}}}, {"quantity": "the change of work function, in eV", "methods_and_checks": ["Plane-wave PAW DFT in VASP 6.6.1, at 0 K with no vibrations. rev-vdW-DF2 relaxed the structures, and r²SCAN+rVV10, optB88-vdW and BEEF-vdW are single points on those. These calculations missed our marks against measured monolayers, as their changes of work function are off by 69 to 87%, mostly too negative, and their energies are unchecked. A second, harder search of 55 random layers found a packing over 0.1 eV lower for 3 of them, by up to 0.3 eV (16%). It moved their changes of work function, which depend strongly on the packing, by about 0.14 eV (12%) on average, and by up to 1.6 eV."], "members": [{"member": "R = butyl", "rev-vdW-DF2": 0.27, "r²SCAN+rVV10": 0.3, "optB88-vdW": 0.26, "BEEF-vdW": 0.23}, {"member": "R = octyl", "rev-vdW-DF2": 0.28, "r²SCAN+rVV10": 0.32, "optB88-vdW": 0.28, "BEEF-vdW": 0.25}, {"member": "R = 1H,1H,2H,2H-perfluorodecyl", "rev-vdW-DF2": 0.92, "r²SCAN+rVV10": 0.97, "optB88-vdW": 0.92, "BEEF-vdW": 0.91}, {"member": "R = dodecyl", "rev-vdW-DF2": 0.41, "r²SCAN+rVV10": 0.45, "optB88-vdW": 0.41, "BEEF-vdW": 0.37}, {"member": "R = octadecyl", "rev-vdW-DF2": 0.01, "r²SCAN+rVV10": 0.04, "optB88-vdW": 0.01, "BEEF-vdW": -0.01}], "agreement": {"margin": 0.3, "all methods": {"on_each_member's_sign": {"agree": 2, "disagree": 0, "too_close_to_tell": 3}, "on_each_pair's_order": {"agree": 5, "disagree": 0, "too_close_to_tell": 5}}, "r²SCAN+rVV10 against rev-vdW-DF2": {"on_each_member's_sign": {"agree": 2, "disagree": 0, "too_close_to_tell": 3}, "on_each_pair's_order": {"agree": 5, "disagree": 0, "too_close_to_tell": 5}, "mean_difference": 0.038, "mean_absolute_difference_as_percent_of_the_mean_size": 10.1, "mean_absolute_difference_in_changes_between_members_as_percent_of_their_mean_size": 2.6}, "optB88-vdW against rev-vdW-DF2": {"on_each_member's_sign": {"agree": 2, "disagree": 0, "too_close_to_tell": 3}, "on_each_pair's_order": {"agree": 5, "disagree": 0, "too_close_to_tell": 5}, "mean_difference": -0.002, "mean_absolute_difference_as_percent_of_the_mean_size": 0.5, "mean_absolute_difference_in_changes_between_members_as_percent_of_their_mean_size": 1.0}, "BEEF-vdW against rev-vdW-DF2": {"on_each_member's_sign": {"agree": 2, "disagree": 0, "too_close_to_tell": 3}, "on_each_pair's_order": {"agree": 5, "disagree": 0, "too_close_to_tell": 5}, "mean_difference": -0.028, "mean_absolute_difference_as_percent_of_the_mean_size": 7.4, "mean_absolute_difference_in_changes_between_members_as_percent_of_their_mean_size": 4.1}}}]}